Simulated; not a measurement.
{"material": "perovskite KTaO₃ with 1 Na for K in 8 formula units, stress-free", "wanted": "its energy against competing phases", "series": ["perovskite KTaO₃ with n times 1 Na for K, with its cations in a quasi-random order, stress-free: the share changes"], "method": "Plane-wave PAW DFT in VASP 6.6.1 (a patched build, r10), at 0 K and without spin, in a neutral periodic cell, K₇NaTa₈O₂₄. It has a cutoff of 600 eV, mostly the GW potentials, a correction for Pulay stress, and 8 k-points, moved a quarter of a step off Γ. The learned potential PET-MAD searched for distortions from 34 shaken starts, and PBEsol relaxed its lowest minimum. Each functional relaxed the atoms and the lattice itself, and went on downhill wherever a vibration at Γ was unstable, alone or with a strain, whose stiffness was taken from the learned potential. So only distortions with this cell's period were tried. Each other phase has its own search and relaxations, in a cell and on a k-mesh of its own. HSE06's energies are for the r²SCAN+rVV10 structures, as PBEsol's on a fine k-mesh plus the hybrid's change from it on a coarse one.", "definitions": "A formula unit is that of the undoped host, KTaO₃, with its share of any added or missing atoms. Energies have no zero-point or thermal part, and no surfaces. A cell's framework is the bonds of the cations on Ta's sites, up to 1.3 times each one's mean length. The cell counts as its phase while it keeps most of the ideal framework's bonds, gains few others, and keeps roughly its shape, so it may be tilted, distorted, or rebuilt around a dopant. Coordinations are Hoppe's effective ones. Other compounds of these elements, which weren't tried, may lie lower.", "known_errors": ["These energies have no check against measurements for such oxides.", "In four cases, finer k-meshes moved these energies by up to 1.5 meV per formula unit (6% of that difference), and HSE06's by up to 4 meV (1% of that one).", "A doped cell is one arrangement, and not an average over them. So the arrangement, and the cell's shape, can decide the sign of a change, and of a trend with the share.", "The learned potential slightly favours polar forms. Of the first 135 cells that were searched again from another seed, two ended lower, by 1 and 4 meV per formula unit. "], "a_formula_unit_could_split_into": {"perovskite KTaO₃": 0.875, "perovskite NaTaO₃": 0.125}, "its energy over the compounds into which it could split, in meV per formula unit": {"r²SCAN+rVV10": 22.2, "PBEsol": 12.1, "LDA": 20.9, "HSE06": 10.2, "methods_agree_on_the_sign": "yes"}, "each_phase_in_r²SCAN+rVV10": {"perovskite": {"space_group": "Pm-3m", "a_b_c_A": [3.977, 3.977, 3.977], "volume_per_formula_unit_A3": 62.88, "mean_bond_A_and_coordination": {"K": [2.814, 12.0], "Na": [2.793, 12.0], "Ta": [1.988, 6.0]}, "framework's_bonds": {"ideal": 48, "lost": 0, "new": 0}, "largest_shift_from_an_ideal_site_A": 0.02, "HSE06_gap_eV": 3.61}, "perovskite KTaO₃": {"space_group": "Pm-3m", "a_b_c_A": [3.982, 3.982, 3.982], "volume_per_formula_unit_A3": 63.14, "mean_bond_A_and_coordination": {"K": [2.816, 12.0], "Ta": [1.991, 6.0]}, "framework's_bonds": {"ideal": 24, "lost": 0, "new": 0}, "largest_shift_from_an_ideal_site_A": 0.0, "HSE06_gap_eV": 3.58}, "perovskite NaTaO₃": {"space_group": "Pnma", "a_b_c_A": [3.866, 3.866, 3.871], "volume_per_formula_unit_A3": 57.84, "mean_bond_A_and_coordination": {"Na": [2.517, 7.7], "Ta": [1.979, 6.0]}, "framework's_bonds": {"ideal": 24, "lost": 0, "new": 0}, "largest_shift_from_an_ideal_site_A": 0.43, "HSE06_gap_eV": 4.28}}, "run_times": ["a search with the learned potential PET-MAD, 3 runs (20 to 40 atoms): 94 to 137 s each on 16 vCPUs (AMD EPYC, Intel Xeon).", "PBEsol relaxation in VASP, 2 runs (40 atoms): 634 to 645 s each on 32 vCPUs (AMD EPYC, Intel Xeon).", "PBEsol forces on displaced atoms in VASP (40 atoms): 901 s on 32 vCPUs (AMD EPYC).", "r²SCAN+rVV10 relaxation in VASP, 2 runs (40 atoms): 1,097 to 1,649 s each on 32 vCPUs (AMD EPYC).", "PBEsol permittivity and Born charges by perturbation theory in VASP, 2 runs (40 atoms): 1,087 to 1,174 s each on 32 vCPUs (AMD EPYC).", "r²SCAN+rVV10 forces on displaced atoms in VASP (40 atoms): 1,130 s on 32 vCPUs (AMD EPYC).", "r²SCAN+rVV10 forces on a crystal that slides across the grid in VASP, 3 runs (20 to 40 atoms): 260 to 404 s each on 16 vCPUs (AMD EPYC, Intel Xeon).", "r²SCAN+rVV10 relaxation under constant forces in VASP, 2 runs (40 atoms): 963 to 1,606 s each on 32 vCPUs (AMD EPYC, Intel Xeon).", "r²SCAN+rVV10 levels on a fine mesh in VASP (40 atoms): 517 s on 32 vCPUs (Intel Xeon).", "PBEsol relaxation under constant forces in VASP (40 atoms): 462 s on 32 vCPUs (AMD EPYC).", "PBEsol levels on a fine mesh in VASP, 2 runs (40 atoms): 310 to 552 s each on 32 vCPUs (AMD EPYC, Intel Xeon).", "LDA relaxation in VASP (40 atoms): 548 s on 32 vCPUs (AMD EPYC).", "LDA forces on displaced atoms in VASP (40 atoms): 445 s on 32 vCPUs (AMD EPYC).", "LDA permittivity and Born charges by perturbation theory in VASP (40 atoms): 1,137 s on 32 vCPUs (AMD EPYC).", "LDA relaxation under constant forces in VASP (40 atoms): 379 s on 32 vCPUs (AMD EPYC).", "LDA levels on a fine mesh in VASP (40 atoms): 1,053 s on 32 vCPUs (Intel Xeon).", "HSE06 single point in VASP, 3 runs (20 to 40 atoms): 420 to 2,549 s each on 32 vCPUs (AMD EPYC, Intel Xeon).", "dielectric-dependent hybrid single point in VASP (40 atoms): 1,020 s on 32 vCPUs (Intel Xeon).", "PBEsol relaxation in VASP, 5 runs (20 atoms): 74 to 516 s each on 16 vCPUs (AMD EPYC, Intel Xeon).", "PBEsol forces on displaced atoms in VASP, 3 runs (20 atoms): 404 to 520 s each on 16 vCPUs (AMD EPYC, Intel Xeon).", "r²SCAN+rVV10 relaxation in VASP, 2 runs (20 atoms): 527 to 1,005 s each on 16 vCPUs (AMD EPYC, Intel Xeon).", "PBEsol permittivity and Born charges by perturbation theory in VASP, 2 runs (20 atoms): 509 to 524 s each on 16 vCPUs (AMD EPYC).", "r²SCAN+rVV10 forces on displaced atoms in VASP, 5 runs (20 atoms): 503 to 849 s each on 16 vCPUs (AMD EPYC, Intel Xeon).", "LDA relaxation in VASP, 2 runs (20 atoms): 160 to 279 s each on 16 vCPUs (AMD EPYC).", "LDA forces on displaced atoms in VASP, 3 runs (20 atoms): 144 to 421 s each on 16 vCPUs (AMD EPYC).", "PBEsol levels on a fine mesh in VASP, 2 runs (20 atoms): 158 to 189 s each on 16 vCPUs (AMD EPYC)."]}